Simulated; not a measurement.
{"material": "A monolayer of TaOF₂, of NbOI₂'s type, with 180° walls", "method": "Plane-wave PAW DFT in VASP, with static nuclei and no spin or spin–orbit coupling, for a free-standing layer. The layer's type of structure is assumed, and it may never have been made in that form. The FFT grids are set by hand, so that compared runs share them, and VASP warns wherever one is under its accurate size.", "definitions": "The layer has metal–oxygen chains along x, which halogens bridge along y, in a rectangular cell of 8 atoms. Its polar shift is the metals' along x, from midway between their oxygens. The pairing is the difference between the long and short metal–metal distances along y.", "known_errors": ["These walls weren't checked against measurements. Their energy follows the depth of the polar well, which differs widely between the methods."], "notes_on_the_results": {"doubts": ["No result for r²SCAN+rVV10: The layer has no polar well, and so no wall.", "No result for PBEsol: The layer has no polar well, and so no wall.", "No result for LDA: The layer has no polar well, and so no wall."]}, "run_times": ["r²SCAN+rVV10 relaxation in VASP, 4 runs (8 atoms): 331 to 3,664 s each on 16 vCPUs (AMD EPYC, Intel Xeon).", "PBEsol relaxation in VASP, 3 runs (8 atoms): 139 to 2,443 s each on 8 vCPUs (AMD EPYC, Intel Xeon).", "LDA relaxation in VASP, 3 runs (8 atoms): 87 to 2,260 s each on 8 vCPUs (Intel Xeon)."]}